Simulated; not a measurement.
{"material": "Fd-3m ZnGa₂O₄(100) on Pnma SrZrO₃(010)", "family": "junctions of semiconductors and insulators", "design": {"substrate": "SrZrO3", "film": "ZnGa2O4", "fit": 1}, "method": "One abrupt interface between two stoichiometric slabs in vacuum, at 0 K, with the film strained to the substrate. Indices are on the axes of each space group's standard setting. Each crystal was relaxed beforehand in r²SCAN+rVV10 in VASP. The learned potential PET-MAD ranked its faces and endings, and with D3 chose the arrangement, and but for magnetic metals and some other magnets set the film's thinning and inner displacements and each slab's far face, which DFT holds as they are. r²SCAN+rVV10 in our DFT code (PAW, 480 eV, dipole correction) relaxed up to 6 Å on each side of the interface, and the same atoms of each slab alone, for up to three pairs of endings. The values are those of the pair with the highest work of separation less the cost of its two cuts, which is the potential's less what the bare slabs gain in DFT. Band edges are those of the unstrained bulk crystals in HSE06, plus any spin–orbit shift from r²SCAN in VASP, lined up by the atoms' potentials in each slab's middle, and followed to the interface along any field there.", "check_against_measurements": {"summary": "The valence offsets were compared with published measurements on 103 pairs, whatever face was measured, and the conduction offsets on 40, many of them derived from measured gaps. They were 0.91 and 0.93 eV off (root mean square). Half of the valence offsets were within 0.38 eV, but 19 missed by over 1 eV, and the worst by 3.9 eV. Sorted afterwards, those with a face that is said to be made neutral by a partly filled plane, or with a warning of a field, did no better than predicting no change, and those with a gap of over 6 eV were about 1.2 eV off. The work and the dipole are unchecked. About a fifth of the library was added after this comparison: most of its magnets, ordered alloys and semimetals, every crystal of over 24 atoms, and those with Pr, Nd or a noble gas.", "properties": {"valence offset": {"bar": "missed, with a mean error in a change of 0.92 eV, against a bar of 0.35 and 1.76 for predicting no change", "least_change_taken_as_resolved": "0.95 eV"}, "conduction offset": {"bar": "missed, with a mean error in a change of 0.70 eV, against a bar of 0.35 and 1.42 for predicting no change", "least_change_taken_as_resolved": "0.95 eV"}}}, "known_limit": "Our DFT code often warns that a k-mesh, which is shifted off Γ, lacks the crystal's symmetry. For 107 bulk crystals with that warning, the HSE06 gaps were within 0.1 eV of VASP's. Its effect on the slabs is untested.", "warnings": ["Nothing tests how far the two crystals would react in time, or whether this interface could be grown. Other faces, endings or oxygen contents can give very different values."], "caution": "Some of these results are doubtful; see the notes after them.", "substrate": {"formula": "SrZrO3", "space_group": "Pnma", "lattice_lengths_A": [5.826, 8.203, 5.782], "face": "(010)", "cells_in_the_ending": 1, "outer_planes_before_relaxing": "O₂, Zr₂ at 0.3 Å, O₂ at 0.6 Å, Sr₂O₂ at 2.4 Å", "on_the_relaxed_bare_face": "each element's outermost atom lies at a depth of 0.0 Å for O, 0.3 Å for Zr and 2.1 Å for Sr", "hse06_gap_eV": 5.3, "r2scan_rvv10_gap_without_spin_orbit_coupling_eV": 4.28, "spin_orbit_coupling_included": true, "bare_ionisation_energy_eV": 6.74, "bare_electron_affinity_eV": 1.43}, "film": {"formula": "ZnGa2O4", "space_group": "Fd-3m", "lattice_lengths_A": [8.322, 8.322, 8.322], "face": "(100)", "cells_in_the_ending": 1, "outer_planes_before_relaxing": "GaO₂, Zn at 1.1 Å, Ga₂O₄ at 2.2 Å (the cut goes through a plane of Ga₂O₄, and leaves it partly filled, with GaO₂)", "on_the_relaxed_bare_face": "each element's outermost atom lies at a depth of 0.0 Å for O, 0.6 Å for Ga and 1.2 Å for Zn", "note": "The lattice lengths are the unstrained crystal's, and the bare levels the strained film's.", "hse06_gap_eV": 4.42, "r2scan_rvv10_gap_without_spin_orbit_coupling_eV": 3.2, "spin_orbit_coupling_included": true, "bare_ionisation_energy_eV": 9.05, "bare_electron_affinity_eV": 4.64}, "fit": "1 cell of ZnGa₂O₄(100) on 1 of SrZrO₃(010), with [01-1] along [001], in 33.7 Å² and 113 atoms; the film is strained by −1.0% and −1.8% in the plane and +1.7% along its normal", "values": {"valence_offset_eV": -1.21, "conduction_offset_eV": -2.1, "work_of_separation_J_per_m2": 2.01, "shortest_distance_across_A": 1.89, "interface_dipole_eV": 1.11, "alignment": "staggered (type II), with the lower conduction edge in ZnGa₂O₄ and the higher valence edge in SrZrO₃"}, "standard_errors": {}, "definitions": {"valence_offset_eV": "The film's valence edge less the substrate's.", "conduction_offset_eV": "The film's conduction edge less the substrate's.", "work_of_separation_J_per_m2": "The energy to part the interface into two relaxed slabs, with the film still strained.", "shortest_distance_across_A": "The shortest distance between an atom of the substrate and one of the film.", "interface_dipole_eV": "How far joining raises the film's levels against the substrate's, from where a common vacuum level puts them."}, "search": ["the learned potential PET-MAD, with D3's dispersion, relaxed 64 placings of 4 pairs of endings, and has a work of separation of 2.10 J/m² for this one", "SrZrO₃ ends, before relaxing and in one cell of its face, in O₂, Zr₂ at 0.3 Å, O₂ at 0.6 Å, Sr₂O₂ at 2.4 Å", "ZnGa₂O₄ ends, before relaxing and in one cell of its face, in GaO₂, Zn at 1.1 Å, Ga₂O₄ at 2.2 Å (the cut goes through a plane of Ga₂O₄, and leaves it partly filled, with GaO₂)"], "other_endings": ["in the same DFT with ZnGa₂O₄ ending in another arrangement of the same planes, which ranks 0.15 J/m² behind: valence offset −1.84 eV, conduction offset −2.72 eV, dipole +0.49 eV and work of separation 1.87 J/m², with a bare ionisation energy of 9.06 eV for ZnGa₂O₄ and Ga–O nearest across (its joined cell's furthest atom, of Zn, moved 0.54 Å)", "in the same DFT with SrZrO₃ ending in Sr₂O₂, O₂ at 1.7 Å, Zr₂ at 2.1 Å, O₂ at 2.4 Å, which ranks 0.38 J/m² behind: valence offset −2.70 eV, conduction offset −3.58 eV, dipole +1.08 eV and work of separation 1.64 J/m², with a bare ionisation energy of 5.27 eV for SrZrO₃ and Ga–O nearest across (its joined cell's furthest atom, of O, moved 0.72 Å; less sure, for a rearranged bare slab)"], "bonding": "shortest distance across 1.89 Å (Ga–O, the film's atom first); contacts within 1.17 times their covalent radii and 0.7 Å of both atoms' shortest: Ga–O 5.9 per nm² at 1.89–2.13 Å, O–Zr 5.9 per nm² at 2.09–2.15 Å", "structure": {"cell_A": [[5.782, 0.0, 0.0], [0.0, 5.826, 0.0], [0.0, 0.0, 53.76]], "symbols": "Sr Sr O O O O Zr Zr O O Sr Sr O O O O Zr Zr O O Sr Sr O O O O Zr Zr O O Sr Sr O O O O Zr Zr O O Sr Sr O O O O Zr Zr O O O O Ga Zn O O Ga Ga O O Zn O O Ga Ga O O Zn O O Ga Ga O O Zn O O Ga Ga O O Zn O O Ga Ga O O Zn O O Ga Ga O O Zn O O Ga Ga O O Zn O O Ga Ga O O Zn Ga O O", "substrate_atoms": 50, "positions_from_the_learned_potential_A": [[3.01, 0.24, 7.18], [5.67, 3.15, 7.19], [3.27, 2.74, 7.04], [5.4, 5.65, 7.04], [1.16, 1.74, 8.79], [1.73, 4.65, 8.79], [0.01, 0.02, 9.04], [2.88, 2.93, 9.04], [4.62, 4.08, 9.34], [4.06, 1.17, 9.34], [2.91, 5.64, 11.15], [5.76, 2.73, 11.15], [2.48, 3.03, 11.14], [0.41, 0.12, 11.14], [4.12, 1.24, 12.86], [4.55, 4.15, 12.86], [2.89, 2.91, 13.18], [0.0, 0.0, 13.18], [1.66, 4.59, 13.49], [1.23, 1.67, 13.49], [2.86, 0.18, 15.23], [0.04, 3.09, 15.23], [3.31, 2.81, 15.23], [5.36, 5.72, 15.23], [1.23, 1.67, 16.96], [1.66, 4.59, 16.96], [0.0, 0.0, 17.28], [2.89, 2.91, 17.28], [4.55, 4.15, 17.59], [4.12, 1.24, 17.59], [2.93, 5.65, 19.33], [5.75, 2.74, 19.33], [2.47, 3.02, 19.33], [0.42, 0.11, 19.33], [4.13, 1.25, 21.16], [4.55, 4.17, 20.97], [2.87, 2.92, 21.38], [0.01, 5.78, 21.41], [1.7, 4.63, 21.53], [1.22, 1.69, 21.69], [2.9, 0.03, 23.42], [5.73, 2.97, 23.48], [3.29, 3.22, 23.38], [5.46, 5.49, 23.45], [1.42, 1.51, 24.84], [1.66, 4.55, 25.26], [0.04, 0.04, 25.51], [2.78, 2.87, 25.35], [4.79, 4.06, 26.15], [4.33, 1.4, 25.17], [1.9, 0.03, 46.72], [3.27, 2.8, 46.3], [2.61, 4.4, 46.17], [1.98, 1.45, 45.52], [0.15, 4.36, 44.51], [3.35, 4.52, 44.38], [4.79, 5.81, 44.18], [4.61, 2.94, 44.46], [3.44, 1.41, 44.14], [0.25, 1.5, 44.38], [1.69, 4.44, 43.26], [4.72, 2.84, 42.37], [4.78, 0.16, 42.26], [0.39, 1.55, 42.24], [3.29, 1.51, 42.2], [1.81, 0.18, 42.1], [1.82, 2.86, 42.11], [4.72, 4.37, 41.15], [3.16, 1.53, 40.22], [0.5, 1.52, 40.22], [1.83, 2.98, 40.1], [1.83, 0.07, 40.1], [0.5, 4.43, 39.99], [3.16, 4.44, 39.99], [4.72, 1.52, 39.04], [1.83, 5.77, 38.1], [1.83, 3.1, 38.1], [3.27, 4.44, 37.99], [0.38, 4.44, 37.99], [4.73, 3.1, 37.87], [4.72, 5.77, 37.87], [1.83, 1.52, 36.94], [0.26, 4.44, 35.98], [3.39, 4.43, 35.98], [4.72, 0.07, 35.87], [4.72, 2.98, 35.87], [3.39, 1.52, 35.76], [0.26, 1.53, 35.76], [1.83, 4.43, 34.81], [4.72, 2.86, 33.87], [4.73, 0.19, 33.87], [0.38, 1.52, 33.75], [3.27, 1.52, 33.76], [1.83, 0.19, 33.64], [1.82, 2.86, 33.64], [4.71, 4.44, 32.76], [3.16, 1.52, 31.72], [0.5, 1.52, 31.72], [1.82, 2.97, 31.67], [1.85, 0.07, 31.67], [0.5, 4.45, 31.59], [3.15, 4.42, 31.56], [4.72, 1.48, 30.5], [1.83, 5.72, 29.58], [1.79, 3.15, 29.66], [3.3, 4.4, 29.62], [0.33, 4.49, 29.68], [4.79, 3.12, 29.25], [4.67, 5.67, 29.45], [1.76, 1.5, 28.47], [4.83, 2.58, 27.31], [3.01, 2.37, 27.35], [0.23, 1.21, 27.33]], "relaxed_positions_A": [[3.01, 0.24, 7.18], [5.67, 3.15, 7.19], [3.27, 2.74, 7.04], [5.4, 5.65, 7.04], [1.16, 1.74, 8.79], [1.73, 4.65, 8.79], [0.01, 0.02, 9.04], [2.88, 2.93, 9.04], [4.62, 4.08, 9.34], [4.06, 1.17, 9.34], [2.91, 5.64, 11.15], [5.76, 2.73, 11.15], [2.48, 3.03, 11.14], [0.41, 0.12, 11.14], [4.12, 1.24, 12.86], [4.55, 4.15, 12.86], [2.89, 2.91, 13.18], [0.0, 0.0, 13.18], [1.66, 4.59, 13.49], [1.23, 1.67, 13.49], [2.86, 0.18, 15.23], [0.04, 3.09, 15.23], [3.31, 2.81, 15.23], [5.36, 5.72, 15.23], [1.23, 1.67, 16.96], [1.66, 4.59, 16.96], [0.0, 0.0, 17.28], [2.89, 2.91, 17.28], [4.55, 4.15, 17.59], [4.12, 1.24, 17.59], [2.93, 5.65, 19.33], [5.75, 2.74, 19.33], [2.47, 3.02, 19.33], [0.42, 0.11, 19.33], [4.15, 1.26, 21.18], [4.55, 4.17, 20.99], [2.87, 2.92, 21.36], [0.02, 5.79, 21.38], [1.68, 4.61, 21.57], [1.24, 1.67, 21.69], [2.91, 0.06, 23.38], [5.72, 2.97, 23.42], [3.3, 3.18, 23.38], [5.44, 5.53, 23.47], [1.43, 1.56, 24.83], [1.76, 4.63, 25.26], [0.08, -0.01, 25.5], [2.76, 2.89, 25.34], [4.91, 4.05, 26.14], [4.37, 1.46, 25.31], [1.97, -0.13, 46.63], [3.34, 2.65, 46.21], [2.68, 4.25, 46.09], [2.05, 1.3, 45.43], [0.22, 4.2, 44.42], [3.42, 4.36, 44.29], [4.86, 5.66, 44.09], [4.68, 2.78, 44.38], [3.51, 1.25, 44.05], [0.32, 1.34, 44.3], [1.76, 4.28, 43.17], [4.79, 2.69, 42.28], [4.85, 0.0, 42.17], [0.46, 1.4, 42.15], [3.36, 1.35, 42.11], [1.88, 0.03, 42.01], [1.89, 2.71, 42.02], [4.79, 4.21, 41.06], [3.23, 1.37, 40.13], [0.57, 1.36, 40.13], [1.9, 2.82, 40.02], [1.9, -0.09, 40.02], [0.57, 4.28, 39.91], [3.23, 4.29, 39.9], [4.79, 1.37, 38.95], [1.9, 5.62, 38.01], [1.9, 2.95, 38.01], [3.34, 4.28, 37.9], [0.45, 4.28, 37.9], [4.8, 2.94, 37.79], [4.79, 5.62, 37.78], [1.9, 1.37, 36.85], [0.33, 4.28, 35.89], [3.46, 4.28, 35.9], [4.79, -0.09, 35.78], [4.79, 2.82, 35.78], [3.46, 1.36, 35.67], [0.33, 1.37, 35.67], [1.9, 4.28, 34.72], [4.79, 2.7, 33.78], [4.8, 0.03, 33.78], [0.45, 1.37, 33.67], [3.34, 1.37, 33.67], [1.9, 0.03, 33.55], [1.9, 2.7, 33.55], [4.77, 4.29, 32.64], [3.24, 1.37, 31.65], [0.56, 1.36, 31.65], [1.88, 2.82, 31.58], [1.93, -0.08, 31.55], [0.57, 4.31, 31.52], [3.22, 4.26, 31.47], [4.79, 1.33, 30.39], [1.89, 5.57, 29.49], [1.83, 2.99, 29.63], [3.36, 4.2, 29.48], [0.38, 4.33, 29.59], [4.86, 2.96, 29.2], [4.71, 5.5, 29.38], [1.85, 1.39, 28.4], [4.87, 2.44, 27.14], [3.01, 2.51, 27.38], [0.3, 1.1, 27.33]], "largest_force_eV_per_A": 0.055}, "notes_on_the_results": {"warnings": ["ZnGa₂O₄'s bare levels, and so the dipole, are those of its partly filled plane, and may be far from a real surface's. So may the line-up, where the crystals hardly bond.", "The joined cell has rearranged, moving an atom of O in ZnGa₂O₄ by 1.2 Å, and another search could end elsewhere.", "Alone, the slab of ZnGa₂O₄ has rearranged, moving an atom of O by 1.6 Å. Its bare levels are that slab's, and the work is measured against it."]}, "run_times": ["structure search with the learned potential PET-MAD and D3 (113 atoms): 353 s on 16 vCPUs (Intel Xeon).", "r²SCAN+rVV10 potentials and edges of a bulk crystal in our DFT code, 2 runs (14 to 20 atoms): 4 to 7 s each on 16 vCPUs (AMD EPYC).", "HSE06 band edges of a bulk crystal in our DFT code (20 atoms): 8 s on 60 vCPUs (AMD EPYC).", "HSE06 band edges of a bulk crystal in our DFT code (14 atoms): 18 s on 16 vCPUs (Intel Xeon).", "r²SCAN+rVV10 relaxation of a slab in our DFT code, 7 runs (50 to 113 atoms): 80 to 2,232 s each on 16 vCPUs (Intel Xeon).", "r²SCAN+rVV10 single point of a slab in our DFT code, 7 runs (50 to 113 atoms): 19 to 131 s each on 16 vCPUs (AMD EPYC, Intel Xeon)."]}